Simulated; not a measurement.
{"formula": "Ra2BiCmO6", "space_group": "C2/m", "property": "altermagnetism and spin splitting", "method": {"name": "r²SCAN", "program": "dft", "known_error": "Its classing of a given order agreed with a second analysis for all 137 antiferromagnets in our tests, so it is as sure as the calculated order and structure."}, "notes": ["These values belong to the calculated collinear order, which may well not be the real one, and another order would have others.", "The values leave out spin–orbit coupling.", "The remaining notes are on the crystal's structure and ground state.", "Nearly all the compounds of Cm and Ra from which the hull is built are copies of like elements' compounds, so a missing competing phase is likelier than usual.", "The ground state's two gaps alone don't show whether spin–orbit coupling has inverted the bands.", "With spin–orbit coupling a gap in r²SCAN is usually too narrow, unless the bands are inverted, so it needn't be nearer the real one than the gap without.", "r²SCAN can choose the wrong magnetic order, or give one to a crystal that really has none."], "values": {"is_altermagnet": false, "largest_spin_moment_within_a_sphere_μB": 6.25}, "structure": {"cell": {"a": 10.778, "b": 6.22, "c": 6.238, "beta": 125.32}, "sites": [["Ra", "4i", 0.2503, 0, 0.7511], ["Bi", "2a", 0, 0, 0], ["Cm", "2d", 0, 0.5, 0.5], ["O", "4i", 0.2401, 0, 0.273], ["O", "8j", 0.0169, 0.2408, 0.777]], "relaxed_in": "r²SCAN", "starting_structure": "a guess, made by putting other elements into another crystal's structure, with its cell estimated from like compounds, by learned potentials and a fit to DFT's volumes"}, "ground_state": {"method": "r²SCAN", "program": "dft", "energy_above_hull_meV_per_atom": 0, "magnetic_order": "antiferromagnetic"}, "notes_on_the_results": {"notes": ["In the calculated order, spins are opposed in 2/3 of the Cm–Cm pairs at 6.23 Å and in none at 8.80 Å. The real crystal's pattern can be another.", "It isn't an altermagnet, since a translation takes one spin's atoms to the other's, which makes the two spins' bands the same at every k-point. None of the orders that were searched is one.", "The remaining notes are on the crystal's structure and ground state.", "At its size, the gap in r²SCAN is typically 20 to 40% too narrow, by our tests, and can be under half the real one."]}}